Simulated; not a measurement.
{"formula": "ZnIn2Cl4", "space_group": "P2_1", "property": "Bader charges", "method": {"name": "r²SCAN+rVV10, with Bader's analysis of the density", "program": "our DFT code", "known_error": "In our tests on over 100 crystals, our DFT code's and VASP's mean charges of an element differed by 0.01 e in the median, and by about 0.3 e at most, in perchlorates, where our DFT code's match a calculation with all the electrons."}, "notes": ["A Bader charge is not an oxidation state: in a salt it's usually smaller, and in an alloy it also counts how the atoms share the space.", "Our own script averages the atoms' charges, and gives any maximum of the density on a bond between two like atoms of a non-metal or metalloid to those atoms.", "The remaining notes are on the crystal's structure and ground state.", "The gap of a halide in r²SCAN+rVV10 is typically 25 to 35% too narrow, by our tests."], "caution": "The crystal's structure or ground state is in some doubt; see the notes after the results.", "values": {"mean_charges_e": {"Zn": 1.15, "In": 0.81, "Cl": -0.69}, "mean_basin_volumes_Å3": {"Zn": 11.8, "In": 30.2, "Cl": 30.2}}, "structure": {"cell": {"a": 6.472, "b": 6.9, "c": 9.018, "beta": 106.51}, "sites": [["Zn", "2a", 0.0609, 0, 0.2767], ["In", "2a", 0.2499, 1.014, 0.9189], ["In", "2a", 0.3416, 0.5199, 0.4941], ["Cl", "2a", 0.1291, 0.9744, 0.5382], ["Cl", "2a", 0.2083, 0.7422, 0.189], ["Cl", "2a", 0.215, 0.261, 0.2028], ["Cl", "2a", 0.2968, 0.4983, 0.832]], "relaxed_in": "r²SCAN+rVV10", "starting_structure": "a guess, made by putting other elements into another crystal's structure, and relaxing or resizing it with learned potentials"}, "ground_state": {"method": "r²SCAN+rVV10", "program": "our DFT code", "energy_above_hull_meV_per_atom": 7, "magnetic_order": "none"}, "notes_on_the_results": {"notes": ["The remaining notes are on the crystal's structure and ground state.", "The crystal's relaxation moved far from the starting structure.", "Learned potentials relaxed some other structures of this formula and put them higher, and DFT didn't calculate them, so one may still be lower."]}, "run_times": {"this_property": ["Our DFT code, r²SCAN+rVV10 single point with Bader charges (14 atoms, 96 k-points): 17 s on 16 vCPUs (Intel Xeon)."]}}